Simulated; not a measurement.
{"property": "nucleation of a metal on a surface: a small cluster, flat against heaped", "metal": "Bi", "atoms": 3, "substrate": "Si(100)-(2×1), with one H on each dimer atom", "series": ["Bi clusters on Si(100)-(2×1), with one H on each dimer atom, by the number of atoms", "Clusters of 3 atoms on Si(100)-(2×1), with one H on each dimer atom, by the metal", "Clusters of 3 Bi atoms, by the substrate"], "slab": "The slab was cut from the bulk crystal, with 7 atomic layers and an H-capped back. The lowest 2 layers and their H are held. Its cell has 80 atoms. This is the flat monohydride, whereas a wafer that was last cleaned in HF is rougher and richer in H.", "method": "Plane-wave PAW DFT, with a dipole correction, a 2×2 k-mesh shifted off Γ and 0.03 eV of Gaussian smearing, from which the energies are extrapolated to none. r²SCAN+rVV10 (cutoff 510 eV) chose the structures. PBEsol (510 eV) and rev-vdW-DF2 (510 eV) relaxed those again wherever they give a value, with no wider search. All are on r²SCAN+rVV10's lattice. In the DFT code each final energy had a search for lower electronic states with collinear spins, which doesn't try every magnetic order. There is no spin–orbit, zero-point or thermal term, and no vibrations were calculated. The free atom is in each method's lowest state, which needn't be the real atom's.", "search": "The learned potentials PET-MAD-S v1.6.0 and PET-OMat-S v1.0.0 (with D3) and a third one relaxed 370 random, grown and altered starts, and any that split or came within 4.3 Å of its periodic image was dropped. r²SCAN+rVV10 at 450 eV on a 1×1 k-mesh shifted off Γ began to relax 19 of their low structures, and went on with 9, of which 4 had the full settings. A potential also chose some of the relaxations' steps, but every structure here ends on DFT's own forces (at most 0.06 eV/Å, or 0.08 in the other relaxed methods).", "definitions": "A cluster is heaped if an atom sits on top of others, or stands over 1.2 Å above one and clearly further from the slab, so an upright one counts. Any other is called flat, and can be tilted, puckered or even three-dimensional. Either may be a saddle. One under which a bond of the slab has parted counts apart, as reacted. Reactions, alloying and defects weren't searched for. But for their difference, the energies are of the lower of flat and heaped, and a positive binding is a gain.", "known_errors": "This method missed our own marks against measurements. In r²SCAN+rVV10, dimers' binding on metals had a median error of 47% (0.09 eV; always guessing the measured median gives 34%), too strong in 6 of 14, with the right sign in 10 of 11 changes over 0.1 eV. Lone atoms' binding, nearly all on metals, had a median error of 26% (0.53 eV; always guessing the measured median gives 15%), too strong in 21 of 26, with the right sign in 48 of 62 changes over 0.1 eV. Whether the flat cluster of six is the lower gave the observed wetting in 50 of 59 pairs, and wrongly said 'wets' in 9 and 'does not wet' in 0, while guessing that metals alone are wetted gets 50. No nitride, silica or passivated face was among these. A search of twice the effort from another seed, on 25 random pairs of this sort, ended over 0.1 eV lower for 8 of 129 structures and as much higher for 1 (by at most 1.2 eV, or 11% of that one's binding against free atoms). It found 6 forms that the first hadn't, and missed 3. With a denser mesh (and a metal one layer thicker) or a wider sheet, the binding per atom of 12 clusters of four against free atoms moved by at most 0.09 eV (2%). Heaped less flat moved by at most 0.11 eV (10% of its mean size), but for one case whose new search missed the lowest heap, by 2.0 eV.", "doubts": ["Some of these results are doubtful; see the notes after them."], "energies_eV": {"heaped less flat, for the whole cluster (positive if flat is lower)": {"r²SCAN+rVV10": -0.09, "PBEsol": -0.07, "rev-vdW-DF2": -0.04}, "binding per atom, against lone adatoms": {"r²SCAN+rVV10": 1.37, "PBEsol": 1.55, "rev-vdW-DF2": 1.6}, "binding of the last atom, against a lone adatom": {"r²SCAN+rVV10": 2.08, "PBEsol": 2.2, "rev-vdW-DF2": 2.14}, "binding per atom, against free atoms": {"r²SCAN+rVV10": 1.63, "PBEsol": 1.98, "rev-vdW-DF2": 1.9}}, "agreement_on_the_sign": {"heaped less flat, for the whole cluster (positive if flat is lower)": "too close to tell, as a value is within 0.05 eV of zero", "binding per atom, against lone adatoms": "all 3 methods agree"}, "reacted_over_the_lowest_intact_in_r²SCAN+rVV10_eV": -0.56, "structures_in_r²SCAN+rVV10": {"surface_cell_ang": [[10.87, 0.0], [0.0, 10.87]], "flat": {"shape": "planar", "raised_atoms": 0, "distances_between_neighbours_ang": [2.84, 2.89, 3.0], "each_atom's_nearest_in_the_slab_ang": ["H 3.24", "H 2.95", "H 2.89"], "heights_over_the_clean_slab's_highest_atom_but_H_ang": [3.58, 4.24, 4.2], "largest_move_of_a_slab_atom_but_H_ang": 0.02, "bader_charge_e": 0.09, "atoms'_Hirshfeld_moments_muB": [0.7, -0.4, 0.6], "moment_of_the_cell_muB": 1.0, "highest_filled_and_lowest_empty_level_on_the_mesh_from_the_vacuum_eV": [-4.52, -3.55], "binding_within_the_cluster_lifted_off_and_frozen_eV": 4.39, "binding_of_that_frozen_cluster_to_the_slab_eV": 0.41, "distance_to_its_periodic_image_ang": 8.2, "atoms_from_its_middle_ang": ["Bi -1.24 -1.12 -0.43", "Bi 1.52 -0.54 0.23", "Bi -0.28 1.66 0.19"], "nearest_slab_atoms_ang": ["H -0.82 1.33 -2.63", "H 1.70 -1.17 -2.65", "H -3.60 -1.44 -2.62"]}, "heaped": {"shape": "planar", "raised_atoms": 1, "distances_between_neighbours_ang": [2.86, 2.86, 3.02], "each_atom's_nearest_in_the_slab_ang": ["H 2.94, H 2.94, H 3.32, H 3.32", "H 4.11", "H 2.94, H 2.95, H 3.32, H 3.32"], "heights_over_the_clean_slab's_highest_atom_but_H_ang": [2.38, 4.81, 2.38], "largest_move_of_a_slab_atom_but_H_ang": 0.09, "bader_charge_e": 0.14, "atoms'_Hirshfeld_moments_muB": [0.6, -0.4, 0.6], "moment_of_the_cell_muB": 1.0, "highest_filled_and_lowest_empty_level_on_the_mesh_from_the_vacuum_eV": [-4.5, -3.47], "binding_within_the_cluster_lifted_off_and_frozen_eV": 4.39, "binding_of_that_frozen_cluster_to_the_slab_eV": 0.49, "distance_to_its_periodic_image_ang": 9.0, "atoms_from_its_middle_ang": ["Bi -1.07 -1.07 -0.81", "Bi 0.00 0.00 1.62", "Bi 1.07 1.07 -0.81"], "nearest_slab_atoms_ang": ["H -1.66 1.65 -1.76", "H 1.66 -1.66 -1.76", "H 1.24 4.23 -1.79", "H 4.24 1.24 -1.79", "H -4.24 -1.25 -1.79", "H -1.24 -4.24 -1.79"]}, "reacted": {"shape": "planar", "distances_between_neighbours_ang": [2.97, 2.99, 3.0], "each_atom's_nearest_in_the_slab_ang": ["Si 2.68", "H 2.94", "H 1.81"], "heights_over_the_clean_slab's_highest_atom_but_H_ang": [2.54, 3.51, 2.82], "slab_bonds_parted": {"H–Si": 1}, "largest_move_of_a_slab_atom_but_H_ang": 0.07, "bader_charge_e": 0.39, "atoms'_Hirshfeld_moments_muB": [0.0, 0.8, 0.0], "moment_of_the_cell_muB": 1.0, "highest_filled_and_lowest_empty_level_on_the_mesh_from_the_vacuum_eV": [-4.85, -3.51], "distance_to_its_periodic_image_ang": 7.9, "atoms_from_its_middle_ang": ["Bi -1.38 -0.94 -0.41", "Bi -0.21 1.61 0.55", "Bi 1.59 -0.67 -0.14"], "nearest_slab_atoms_ang": ["H 1.74 -0.11 -1.85", "Si -1.57 0.03 -2.91", "H 1.62 2.51 -1.57", "H 1.81 -3.36 -1.56", "H 4.56 -0.60 -1.55"]}}, "lone_adatom": {"binding_against_the_free_atom_eV": {"r²SCAN+rVV10": 0.26, "PBEsol": 0.43, "rev-vdW-DF2": 0.3}, "in_r²SCAN+rVV10": {"each_atom's_nearest_in_the_slab_ang": ["H 3.09, H 3.09, H 3.09, H 3.09"], "heights_over_the_clean_slab's_highest_atom_but_H_ang": [2.41], "largest_move_of_a_slab_atom_but_H_ang": 0.03, "bader_charge_e": 0.08, "atoms'_Hirshfeld_moments_muB": [2.5], "moment_of_the_cell_muB": 3.0, "highest_filled_and_lowest_empty_level_on_the_mesh_from_the_vacuum_eV": [-5.19, -3.57]}}, "free_atom's_unpaired_electrons": {"r²SCAN+rVV10": 3.0, "PBEsol": 3.0, "rev-vdW-DF2": 3.0, "HSE06+D3(BJ)": 3.0}, "clean_slab_in_r²SCAN+rVV10": {"band_edges_from_the_vacuum_on_a_2x2_mesh_through_Gamma_eV": [-5.19, -3.77]}, "other_runs": "Those of the lone adatom, the clean slab and the other references are in this pair's record of two atoms, and each smaller cluster's in its own.", "notes_on_the_results": {"doubts": ["With 1 and 3 Bi a reacted structure lies lower in r²SCAN+rVV10, so the intact ones that the energies use are only metastable."]}, "run_times": ["relaxations with a learned potential, and not DFT, 4 runs (83 atoms): 1 to 15 s each on one shared H100.", "search for a cluster's structures on the learned potential PET-MAD-S v1.6.0 (83 atoms): 445 s on 8 vCPUs (AMD EPYC).", "search for a cluster's structures on the learned potential PET-OMat-S v1.0.0 (83 atoms): 249 s on 8 vCPUs (Intel Xeon).", "r²SCAN+rVV10 points of a first look at a cluster, in the DFT code, 7 runs (83 atoms): 57 to 183 s each on 8 vCPUs (AMD EPYC, AMD EPYC 9755).", "r²SCAN+rVV10 points of a first look at a cluster (first steps chosen on PET-MAD-S v1.6.0, corrected to them), in the DFT code, 6 runs (83 atoms): 63 to 153 s each on 8 vCPUs (AMD EPYC, AMD EPYC 9755, Intel Xeon).", "r²SCAN+rVV10 points of a first look at a cluster (first steps chosen on PET-OMat-S v1.0.0, corrected to them), in the DFT code, 6 runs (83 atoms): 88 to 264 s each on 8 vCPUs (AMD EPYC, AMD EPYC 9755, Intel Xeon).", "r²SCAN+rVV10 points that relax a cluster, in the DFT code, 6 runs (83 atoms): 42 to 85 s each on 8 vCPUs (AMD EPYC 9755).", "r²SCAN+rVV10 points that relax a cluster (first steps chosen on PET-OMat-S v1.0.0, corrected to them), in the DFT code, 2 runs (83 atoms): 75 to 88 s each on 8 vCPUs (AMD EPYC 9755).", "r²SCAN+rVV10 points that relax a cluster (first steps chosen on PET-MAD-S v1.6.0, corrected to them), in the DFT code (83 atoms): 90 s on 8 vCPUs (AMD EPYC 9755).", "r²SCAN+rVV10 points that relax a cluster, with the search for lower states, in the DFT code, 3 runs (83 atoms): 176 to 731 s each on 16 vCPUs (AMD EPYC 9755, Intel Xeon).", "r²SCAN+rVV10 points that relax a cluster, with the search for lower states (first steps chosen on PET-OMat-S v1.0.0, corrected to them), in the DFT code (83 atoms): 445 s on 16 vCPUs (AMD EPYC).", "PBEsol points that relax a cluster, with the search for lower states, in the DFT code, 2 runs (83 atoms): 147 to 228 s each on 16 vCPUs (AMD EPYC, AMD EPYC 9755).", "rev-vdW-DF2 points that relax a cluster, with the search for lower states, in the DFT code, 2 runs (83 atoms): 160 to 206 s each on 16 vCPUs (AMD EPYC 9755, Intel Xeon).", "r²SCAN+rVV10 single points of a cluster lifted off its slab, with the search for lower states, in the DFT code, 2 runs (3 atoms): 88 to 93 s each on 8 vCPUs (AMD EPYC 9755)."]}